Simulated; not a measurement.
{"capacitor": "A film of polar (Pca2₁) Hf₀.₅Zr₀.₅O₂ (001), 8 cation planes thick, at the polar bulk's lattice, between Pt(110) electrodes, polarised upwards, with one O moved from the film's outermost layer into the electrode at the top face", "model": "It's a periodic stack at 0 K, which starts as one domain with abrupt, coherent interfaces, though the search may move their outermost anions. One slab of the electrode joins the film's top to the next image's bottom, which shorts the capacitor. The cell's area is 79.2 Å², each plane has 6 of the film's cations, and the electrodes are strained onto it. The alloy is one ordered arrangement, with the same composition in every layer, so its gap can differ from a random alloy's. Unless a change is named, the film starts stoichiometric, with each face ending in half of a plane of O, one for each outermost cation. Polarisation is counted from the cubic fluorite's, with every O kept between its two planes of cations.", "method": "Plane-wave PAW DFT in VASP 6.6.1 at 520 eV, with 2 irreducible k-points, Gaussian smearing of 0.15 eV and no spin. For each face the learned potential PET-MAD proposed structures, from a basin-hopping search of the registry and the outermost atoms' places, at one orientation of the electrode. Where it found several low ones, they were ranked by three DFT steps each, in a film of 6 cation planes whose middle was held as in the bulk. The whole stack's atoms and its third cell vector were then relaxed in r²SCAN+rVV10, with PET-MAD proposing the steps. Every other method is a single point on that structure. In that relaxed stack PET-MAD tried 18 anions to take and 24 places for the atom. After three DFT steps its best starts had 0.54 eV, 0.27 eV, 0.54 eV and 0.00 eV over the one that was relaxed in r²SCAN+rVV10, as a neutral cell. The defect repeats every 79 Å² (1.3×10¹⁴ cm⁻²), with its nearest image 5.2 Å away. A defect can trade electrons with the electrodes, and a charged one is then a sheet of charge, which can cost more than a dilute one would. No atom enters or leaves the cell. Where atoms took each other's sites, the defect is given where it ended. The emptied site is carried with the cation planes beside it. The bands' shifts are those of the electrostatic potential at the cations. A barrier is the distance from the Fermi level to the film's band edge, extrapolated to its outermost cations along the straight line of the electrostatic potential at its middle's atoms, whose slope is the field. In a polar (001) fluorite that line is fitted with a tail from each face, which falls to 31% a plane, so its field is the one that the middle would have without the faces' distortions. r²SCAN+rVV10's edges are those of a crystal that repeats the film's middle, on a Γ-centred mesh and without spin–orbit coupling. A layer's offset is null where it lacks a fifth or more of the bulk's anions. The outermost layer has the O on both sides of the outermost cations.", "known_errors": "Against measurements of which electrode takes more oxygen from Hf₀.₅Zr₀.₅O₂, three of four pairs are in the right order, which just misses our mark. TiN rightly comes before RuO₂, Mo and Pt, but W wrongly comes after Pt, by 0.3 eV (9%). Faces of nearly the same energy can have very different barriers, and the search can miss a lower one. Between HfO₂, Hf₀.₅Zr₀.₅O₂ and ZrO₂ on one electrode, beyond the usual shift between those films, 30% of the barriers differed by over 0.25 eV (14% of their mean), and the worst by 2.5 eV, which can reverse the change on switching. So such a difference may come from the face that was found, and not from the film or electrode.", "numerical_checks": "The relaxation took 10 DFT points, and left a largest force of 0.017 eV/Å. A single point with spin ended with no moment over 0.05 µB.", "doubts": ["The electrode is strained by up to 5.7%.", "Some of these results are doubtful; see the notes after them."], "the_film's_bulk": {"lattice": "stress-free", "atoms_in_its_cell": 12, "that_cell's_r²SCAN+rVV10_edges_A": [5.245, 5.035, 5.057], "angles_deg": [90.0, 90.0, 90.0], "gaps_eV": {"r²SCAN+rVV10": 4.59, "PBEsol": 4.03, "LDA": 3.97, "RPBE": 4.14, "TASK": 5.33, "HSE06": 5.75}, "the_polar_phase's_r²SCAN+rVV10_polarisation_across_the_film_uC_per_cm2": 54.7, "its_PBEsol_optical_permittivity": 5.22}, "the_electrodes": {"crystal": "fcc Pt", "face": "Pt(110)", "r²SCAN+rVV10_bulk_a_b_c_A": [3.935, 3.935, 3.935], "principal_strains_to_fit_the_film_percent": [-4.0, -5.7], "atomic_planes": 7, "atoms_in_its_first_plane": {"Pt": 8}}, "energy_to_make_it_eV": {"r²SCAN+rVV10": 3.06, "PBEsol": 2.91, "LDA": 2.92, "RPBE": 2.93, "the_methods_agree_in_sign": "yes", "PBEsol_on_a_finer_k-mesh": 2.95}, "without_the_defect": {"outcome": "It stays polar, with 114% of the bulk's polarisation across its middle.", "r²SCAN+rVV10_barriers_at_the_bottom_and_top_eV": {"for_electrons": [2.48, 3.3], "for_holes": [2.13, 1.31]}, "r²SCAN+rVV10_upward_field_MV_per_cm": 4.7}, "r²SCAN+rVV10_surroundings": {"the_emptied_site": {"height_above_the_bottom_cation_plane_A": 18.09, "its_nearest_atoms_before_A": "Hf 2.03; Zr 2.05; Pt 2.20; O 2.80; O 2.80; O 2.83; O 2.85; O 2.89", "and_after_A": "Pt 1.39; Hf 1.94; Zr 2.05; O 2.13; O 2.40; Pt 2.46; O 2.83"}, "the_moved_or_added_atom": {"height_above_the_bottom_cation_plane_A": 21.76, "its_nearest_atoms_A": "Pt 2.01; Pt 2.03; Pt 2.14; Pt 2.83; Pt 2.95", "Bader_charge_e": -0.75, "depth_past_the_electrode's_first_plane_of_metal_A": 1.94}, "electrons_that_the_electrode's_own_atoms_gain_at_the_bottom_and_top_by_Bader": [0.07, 0.13], "how_those_atoms_are_counted": "Some like atoms of neighbouring planes overlap in height. ", "cation_planes_from_the_bottom": {"height_A": [0.0, 2.51, 5.04, 7.56, 10.09, 12.6, 15.08, 17.49], "cations'_offset_above_their_layer's_anions_A": [null, 0.31, 0.32, 0.32, 0.32, 0.33, 0.34, null], "that_offset_in_the_bulk_A": [0.29, 0.29, 0.29, 0.29, 0.29, 0.29, 0.29, 0.29], "states_at_the_Fermi_level_per_eV_and_cation": [0.035, 0.0029, 0.00016, 1.3e-05, 1.8e-05, 0.00022, 0.0027, 0.04], "cations'_mean_Bader_charge_e": [2.61, 2.67, 2.67, 2.67, 2.67, 2.67, 2.66, 2.47], "that_offset_without_the_defect_A": [null, 0.32, 0.33, 0.33, 0.33, 0.34, 0.36, null], "the_defect's_shift_of_the_bands_against_the_Fermi_level_eV": [-0.04, -0.07, -0.1, -0.13, -0.16, -0.21, -0.25, -0.2]}}, "r²SCAN+rVV10_structure": {"formula": "O96Hf24Zr24Pt56", "cell_A": [[5.245, 0.0, 0.0], [0.005, 15.105, 0.0], [-2.242, 7.435, 31.815]], "only_these_atoms_are_printed": "those within 4.5 Å of the defect", "the_emptied_site_x_y_z_A": [4.52, 10.78, 18.09], "atoms_x_y_z_A": "Hf 5.04 9.83 15.02; Zr 2.42 12.72 15.07; O 0.77 11.58 15.49; O 3.62 11.14 16.20; O 3.93 8.59 16.39; O 1.30 9.10 16.40; O 3.83 13.71 16.42; O 1.17 13.93 16.48; Hf 5.14 12.36 17.16; Hf 0.19 7.50 17.38; Zr 2.78 9.78 17.71; O 1.58 11.43 18.02; Pt 0.02 10.36 19.19; Pt 1.49 12.89 19.56; Pt 4.06 12.62 19.67; Pt 4.18 8.06 19.71; Pt 1.56 8.26 19.76; Pt 3.26 10.27 20.83; Pt 2.82 6.26 21.04; Pt 0.20 6.21 21.07; O 1.47 10.27 21.76; Pt 2.81 13.74 21.83; Pt 0.21 13.69 21.84; Pt 3.95 8.20 22.59; Pt 1.31 8.33 22.66; Pt 4.05 11.70 22.99; Pt 1.43 11.74 23.16; Pt 0.10 9.84 24.47; Pt 2.75 9.83 24.47"}, "notes_on_the_results": {"doubts": ["In the capacitor that it's compared with, the top electrode's plane 1, counted from the film, rearranged, with atoms 0.5 Å (rms) from its crystal's sites.", "Atoms near the defect ended up to 2.2 Å from their sites, so the energy includes their moving, and it may be spread over several sites.", "Atoms of the film over 6 Å from the defect moved by up to 0.3 Å, so the energy includes a change in the film itself.", "At one face or both, the electrode's atoms moved by a median of up to 0.7 Å against the film, so the energy includes its sliding or rearranging."]}, "run_times": ["r²SCAN+rVV10 relaxation of the film's bulk crystal in VASP (12 atoms): 974 s on 32 vCPUs (AMD EPYC).", "r²SCAN+rVV10, PBEsol, LDA, RPBE, TASK band edges of the film's bulk crystal in VASP (12 atoms): 110 s on 32 vCPUs (AMD EPYC).", "HSE06 band edges of the film's bulk crystal in VASP (12 atoms): 2,856 s on 32 vCPUs (AMD EPYC).", "r²SCAN+rVV10 Berry phases and PBEsol optical permittivity of the film's bulk crystal in VASP (12 atoms): 1,084 s on 32 vCPUs (AMD EPYC).", "r²SCAN+rVV10 relaxation of an electrode's bulk crystal in VASP (4 atoms): 309 s on 16 vCPUs (AMD EPYC).", "search for an interface's structure with the learned potential PET-MAD, 2 runs (128 atoms): 662 to 749 s each on 32 vCPUs (Intel Xeon).", "first relaxation of a capacitor with the learned potential PET-MAD, 8 runs (164 to 200 atoms): 19 to 33 s each on 8 vCPUs (AMD EPYC, Intel Xeon).", "r²SCAN+rVV10 relaxation of a capacitor in VASP, with steps from PET-MAD, 14 runs (164 to 200 atoms): 1,773 to 6,357 s each on 32 vCPUs (AMD EPYC, Intel Xeon).", "search for a defect's site with the learned potential PET-MAD, 3 runs (200 atoms): 303 to 496 s each on 32 vCPUs (AMD EPYC, Intel Xeon).", "r²SCAN+rVV10 single point of a capacitor in VASP, with Bader charges by critic2, 2 runs (200 atoms): 1,488 to 2,081 s each on 32 vCPUs (AMD EPYC).", "PBEsol, LDA, RPBE single points of a capacitor in VASP, 2 runs (200 atoms): 1,908 to 2,192 s each on 32 vCPUs (AMD EPYC).", "PBEsol single point of a capacitor in VASP, 2 runs (200 atoms): 1,283 to 3,168 s each on 32 vCPUs (AMD EPYC).", "r²SCAN+rVV10 single point of a capacitor with spin in VASP, 2 runs (200 atoms): 2,983 to 6,467 s each on 32 vCPUs (AMD EPYC).", "TASK single point of a capacitor in VASP (200 atoms): 1,978 s on 32 vCPUs (AMD EPYC).", "r²SCAN+rVV10 band edges and Berry phase of a crystal that repeats the film's middle in VASP (12 atoms): 82 s on 32 vCPUs (Intel Xeon)."]}